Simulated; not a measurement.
{"series": "The 180° wall on (010), with the tetragonal pattern kept and the polar layers in register, moving so that each oxygen stays within its own tetrahedron of cations, with Sr in place of a cation, with a charge of −2, at (0, 0, 0) of the non-polar parent's cell, in a supercell of 216 sites", "what_changes": "the crystal", "about": "These values are gathered from the members' own records, and the series may have further members that aren't given here. A pair of members is compared in the methods that have both. The methods disagree on it if two put it in opposite orders, each by more than any stated margin, and it's otherwise too close to tell if one is within that margin. Signs are counted likewise. A percentage is null where the mean size is within the margin. Agreement between methods doesn't show that they're right.", "quantities": [{"quantity": "the defect's binding energy to the wall, in eV", "methods_and_checks": ["Plane-wave PAW DFT at 0 K in the DFT code. The structures are r²SCAN+rVV10's, and the other methods are single points on those, scaled to their own lattices. No measured binding energy was found. In cells of 1.5 to 2.25 times the area, those of 54 cases in wurtzites changed on average by 7% of their mean size (one more took another form), three in PbTiO₃ by 27% and nine in HfO₂ by 23%."], "members": [{"member": "HfO₂", "note": "At 1 of its places the flat wall was no minimum, and all or part of it moved with no barrier.", "r²SCAN+rVV10": 0.201, "r²SCAN": 0.176, "PBEsol": 0.206, "LDA": 0.262, "HSE06": 0.183}, {"member": "Hf₀.₅Zr₀.₅O₂ (ordered, in planes that alternate along c)", "note": "At 1 of its places the flat wall was no minimum, and all or part of it moved with no barrier. At its lowest place the wall is partway through a step. Holding it there costs more for a larger area, so the binding depends on the defects' spacing.", "r²SCAN+rVV10": 0.202, "r²SCAN": 0.166, "PBEsol": 0.223, "LDA": 0.35, "HSE06": 0.195}], "agreement": {"margin": 0.02, "all methods": {"on_each_member's_sign": {"agree": 2, "disagree": 0}, "on_each_pair's_order": {"agree": 0, "disagree": 0, "too_close_to_tell": 1}}, "r²SCAN against r²SCAN+rVV10": {"on_each_member's_sign": {"agree": 2, "disagree": 0}, "on_each_pair's_order": {"agree": 0, "disagree": 0, "too_close_to_tell": 1}, "mean_difference": -0.0305, "mean_absolute_difference_as_percent_of_the_mean_size": 15.1, "mean_absolute_difference_in_changes_between_members_as_percent_of_their_mean_size": null}, "PBEsol against r²SCAN+rVV10": {"on_each_member's_sign": {"agree": 2, "disagree": 0}, "on_each_pair's_order": {"agree": 0, "disagree": 0, "too_close_to_tell": 1}, "mean_difference": 0.013, "mean_absolute_difference_as_percent_of_the_mean_size": 6.5, "mean_absolute_difference_in_changes_between_members_as_percent_of_their_mean_size": null}, "LDA against r²SCAN+rVV10": {"on_each_member's_sign": {"agree": 2, "disagree": 0}, "on_each_pair's_order": {"agree": 0, "disagree": 0, "too_close_to_tell": 1}, "mean_difference": 0.104, "mean_absolute_difference_as_percent_of_the_mean_size": 51.9, "mean_absolute_difference_in_changes_between_members_as_percent_of_their_mean_size": null}, "HSE06 against r²SCAN+rVV10": {"on_each_member's_sign": {"agree": 2, "disagree": 0}, "on_each_pair's_order": {"agree": 0, "disagree": 0, "too_close_to_tell": 1}, "mean_difference": -0.0125, "mean_absolute_difference_as_percent_of_the_mean_size": 6.2, "mean_absolute_difference_in_changes_between_members_as_percent_of_their_mean_size": null}}}, {"quantity": "the highest climb to pass the defect, in the harder direction, less the clean wall's barrier, in eV", "methods_and_checks": ["Plane-wave PAW DFT at 0 K in the DFT code. The structures are r²SCAN+rVV10's, and the other methods are single points on those, scaled to their own lattices. These barriers are for a periodic cell, and none has been checked against a measurement. In AlN eight defects' effects on one changed by 100% of their mean size, on average, in a cell of twice the area."], "members": [{"member": "HfO₂", "note": "At 1 of its places the flat wall was no minimum, and all or part of it moved with no barrier. The LDA's value may leave out a well halfway through the step.", "r²SCAN+rVV10": 0.219, "r²SCAN": 0.178, "PBEsol": 0.206, "LDA": 0.264, "HSE06": 0.186}, {"member": "Hf₀.₅Zr₀.₅O₂ (ordered, in planes that alternate along c)", "note": "At 1 of its places the flat wall was no minimum, and all or part of it moved with no barrier. At its lowest place the wall is partway through a step. Holding it there costs more for a larger area, so the binding depends on the defects' spacing. The LDA's value may leave out a well halfway through the step.", "r²SCAN+rVV10": 0.259, "r²SCAN": 0.185, "PBEsol": 0.271, "LDA": 0.446, "HSE06": 0.197}], "agreement": {"margin": 0.02, "all methods": {"on_each_member's_sign": {"agree": 2, "disagree": 0}, "on_each_pair's_order": {"agree": 0, "disagree": 0, "too_close_to_tell": 1}}, "r²SCAN against r²SCAN+rVV10": {"on_each_member's_sign": {"agree": 2, "disagree": 0}, "on_each_pair's_order": {"agree": 0, "disagree": 0, "too_close_to_tell": 1}, "mean_difference": -0.0575, "mean_absolute_difference_as_percent_of_the_mean_size": 24.1, "mean_absolute_difference_in_changes_between_members_as_percent_of_their_mean_size": 82.5}, "PBEsol against r²SCAN+rVV10": {"on_each_member's_sign": {"agree": 2, "disagree": 0}, "on_each_pair's_order": {"agree": 1, "disagree": 0}, "mean_difference": -0.0005, "mean_absolute_difference_as_percent_of_the_mean_size": 5.2, "mean_absolute_difference_in_changes_between_members_as_percent_of_their_mean_size": 62.5}, "LDA against r²SCAN+rVV10": {"on_each_member's_sign": {"agree": 2, "disagree": 0}, "on_each_pair's_order": {"agree": 1, "disagree": 0}, "mean_difference": 0.116, "mean_absolute_difference_as_percent_of_the_mean_size": 48.5, "mean_absolute_difference_in_changes_between_members_as_percent_of_their_mean_size": 355.0}, "HSE06 against r²SCAN+rVV10": {"on_each_member's_sign": {"agree": 2, "disagree": 0}, "on_each_pair's_order": {"agree": 0, "disagree": 0, "too_close_to_tell": 1}, "mean_difference": -0.0475, "mean_absolute_difference_as_percent_of_the_mean_size": 19.9, "mean_absolute_difference_in_changes_between_members_as_percent_of_their_mean_size": 72.5}}}]}